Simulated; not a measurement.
{"formula": "NiRh4Ga3", "space_group": "R-3m", "property": "orbital make-up of the electronic states", "method": {"name": "r²SCAN, with Löwdin's projections of the states", "program": "our DFT code", "known_error": "In our tests on 61 crystals, our DFT code and VASP agreed within 0.05 eV on a centre and 1 point on a share nine times in ten, but another choice of orbitals often changes a share by 10 to 60% of itself, and typically moves a centre by 0.1 eV, or by 0.3 for an early metal's d and 0.7 for a metal's p."}, "notes": ["Our DFT code projects the states on free atoms' orbitals, made orthogonal by Löwdin's method, and our own script averages over energy, so counts and shares are approximate.", "A shell's centre is the mean energy of the middle 80% of its filled states, over all its element's atoms, and its marks are the means around their 10% and 90% points. Its count includes its share of the bonds, so a formally empty shell has one too.", "Energies are from the Fermi level, and states are counted down to −12 eV, or −17 for Ga 4s and Ga 4p. A shell may have gaps between its marks, so its centre is a mean and needn't be a level. Weight in a distant band can pull a mark far out, and the centre too.", "Densities of states are of both spins, and are converged to about 5%, except beside narrow peaks and in dips. Those at the Fermi level are averaged over about 0.1 eV, so beside a steep edge they take in its tail.", "The rest of the states lies in shells that aren't named, such as most elements' outer s, or in no orbital, as between the atoms. Most metals' empty p shells aren't projected on, so their neighbours' counts and shares take in part of that weight.", "The remaining notes are on the crystal's structure and ground state.", "r²SCAN can give a metal moments that are too large, or that the real one lacks, and can choose the wrong order."], "caution": "The crystal's structure or ground state is in some doubt; see the notes after the results.", "structure": {"cell": {"a": 4.21, "c": 20.706}, "sites": [["Ni", "3a", 0, 0, 0], ["Rh", "6c", 0, 0, 0.1262], ["Rh", "6c", 0, 0, 0.3775], ["Ga", "3b", 0, 0, 0.5], ["Ga", "6c", 0, 0, 0.2549]], "relaxed_in": "r²SCAN", "starting_structure": "a guess, made by putting other elements into another crystal's structure, and relaxing or resizing it with learned potentials"}, "values": {"filled_shells": {"Ni 3d": {"electrons_per_atom": 8.7, "centre_eV": -2.11, "lower_mark_eV": -4.1, "upper_mark_eV": -0.7}, "Rh 4d": {"electrons_per_atom": 8.4, "centre_eV": -2.84, "lower_mark_eV": -5.2, "upper_mark_eV": -1.1}, "Ga 4s": {"electrons_per_atom": 1.0, "centre_eV": -7.78, "lower_mark_eV": -9.7, "upper_mark_eV": -3.9}, "Ga 4p": {"electrons_per_atom": 2.1, "centre_eV": -4.36, "lower_mark_eV": -7.8, "upper_mark_eV": -1.6}}, "states_at_the_fermi_level_per_eV_per_atom": 0.5, "mean_states_per_eV_per_atom_in_ranges_from_the_fermi_level": {"−1.5 to 0 eV": 0.9, "−0.3 to 0 eV": 0.48, "0 to 0.3 eV": 0.44, "0 to 1.5 eV": 0.44}, "shares_at_the_fermi_level_percent": {"Rh 4d": 51, "Ni 3d": 39, "Ga 4p": 6, "Ga 4s": 1, "the rest": 3}, "states_at_the_fermi_level_per_eV_per_atom_of_its_element": {"Ni 3d": 1.56, "Rh 4d": 0.51, "Ga 4s": 0.013, "Ga 4p": 0.079}}, "ground_state": {"method": "r²SCAN", "program": "our DFT code", "energy_above_hull_meV_per_atom": 0, "magnetic_order": "ferromagnetic"}, "notes_on_the_results": {"notes": ["Within 1.5 eV of the Fermi level the density of states, per eV and atom and averaged over about 0.1 eV, is highest (1.71) at the lower end of that range. Within 1.5 eV of the Fermi level it is lowest (0.31) at −0.30 eV.", "The remaining notes are on the crystal's structure and ground state.", "Learned potentials relaxed some other structures of this formula and put them higher, and DFT didn't calculate them, so one may still be lower.", "A non-collinear magnetic order, of which none was calculated, is likely to be lower."]}, "run_times": {"this_property": ["Our DFT code, r²SCAN single point with density of states (8 atoms, 10×10×10 k-mesh, 18×18×18 k-mesh for the density of states, spin-polarised): 61 s on 16 vCPUs (AMD EPYC)."]}}